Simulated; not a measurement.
{"film": "amorphous In–Ge oxide (In:Ge = 5:1)", "defect": "an oxygen vacancy", "series": "Oxygen vacancies in amorphous In–Ge oxide (In:Ge = 5:1), from site to site", "method": "Plane-wave PAW DFT in our DFT code, at the one k-point (¼, ¼, ¼) and at the film's own fixed lattice. r²SCAN found the structures, with the middle of a smooth cutoff at 330 eV in the searches and then at 540 eV. HSE06, DD-PBE0 and HISS are single points at those structures, at 510 eV. DD-PBE0 has 1/ε∞ = 0.26 of exact exchange, by the film's calculated ε∞, and HISS is a double range-separated hybrid. An even number of electrons was relaxed without spin, and then tested for a lower magnetic state in r²SCAN, but in the hybrids only at saddles with a narrow gap. \"HSE06, relaxed\" is no single point, but has each structure converged again in HSE06. At each charge DFT relaxed starting structures about the site, and for a full shell that stayed there a learned potential proposed more. The lowest form at the site was taken, which needn't be the lowest in the cell. Where hops were searched, it then settled, step by step, into any lower minimum that it reaches with its electrons kept, either over less than 0.2 eV or, if that minimum is no hop away, by a way no higher than its lowest hop. Values are for the settled form unless they say otherwise. A vacancy lies at that O site of the perfect film which is left over when all O are matched to those by the least movement, so it can move while trapped electrons stay on some of the same metals. An ionised one often settles at another site, and its main level then includes that move. Annealing, which wasn't done, would let an ionised one find lower sites and the glass close up further about it, and so raise its levels. Where no other start held two electrons, some moved metals or an O by 1 to 3 Å to make room for them, and how fast such a form arises is unknown. A hop moves an O or H by over 1.5 Å to another site, or changes what an H is bonded to. It keeps any trapped electrons at every minimum and saddle on its way, and in r²SCAN has a barrier back of at least 0.15 eV. Its barrier is r²SCAN's highest saddle over the start, with no zero-point energy or correction for images. Where it has several, those within 0.1 eV of that one were tested too, and some lower ones, as where its prefactor is large. Its rate adds the waiting time over any of them that lengthens the wait by a quarter or more in some method. An untested one may still be the slowest. A rate is along that one way, and counts no time in any minimum but the start. A hop's end may fall further. A single hop may be undone, so these aren't the activation energies of diffusion. Climbing-image nudged elastic bands (NEBs) ran towards the likeliest neighbouring minima. A saddle was sought at each hump, and any that converged was relaxed down both sides, until saddles, or NEBs with no hump, joined the two ends, or a few rounds had run. The lowest hops found are given, with each sort of end in turn. Rates are from harmonic transition-state theory with quantum modes and no thermal expansion, times Skodje and Truhlar's tunnelling factor for a parabolic barrier. A prefactor is one saddle's rate divided by exp(−barrier/kT), so it includes the zero-point energy, which the barrier leaves out. Every method's rate has r²SCAN's prefactor, in which any other mode within 15 cm⁻¹ of zero counts as 15. The modes are the whole cell's, at the lower cutoff. Structures and charges are r²SCAN's. A metal counts as bonded to O and to H within 2.65 and 2.45 Å for In and 2.35 and 2.1 Å for Ge. A bond to O is broken or made if it passes that by 0.15 Å on both sides. Coordinates are in Å from the O, the vacant site, the H or the middle of two H.", "film's_making": "The film is modelled by 6 cubic and periodic cells of 155 atoms, with no surface and no hydrogen of their own. They're fully oxidised (In at +3, Ge at +4), so no cation dopes them, and they have no carriers. A learned potential cooled each from a melt, at 30 K/ps from 1,900 to 700 K, at no pressure. Its cations began mixed at random, and cells so small can't show whether they would separate. 1 more of this film's cells was dropped for beginning to crystallise. r²SCAN relaxed the cells to zero pressure, though a cube keeps a shear stress, mostly of 1 to 2 GPa, and aged them: it put a vacancy (neutral, and +2) or a proton at each O, or a hydride beside each metal atom, relaxed, undid that and relaxed again, and kept forms that were over 0.04 eV lower with no O–O or metal–metal bond. A wider search can still find lower ones. A sputtered or ALD film isn't made so, and its structure may differ.", "known_errors": "A random sample of defects was repeated, across some tens of amorphous oxides of In or Sn with various other cations. At the same structures, 55 r²SCAN barriers differed in VASP by 0.04 eV (root mean square; 5% of their mean). Against the RPA at the same structures, 227 barriers differed by 14% of their mean in r²SCAN, 8% in HSE06, 7% in DD-PBE0 and 18% in HISS (root mean squares). On average r²SCAN's were 7% lower, and HISS's 7% higher. The following tests are of the same methods in amorphous In–Ga–Zn oxides, and not in this film. At 34 sites r²SCAN's search was repeated with twice the effort and another seed. Of their 50 lowest barriers, 37 stayed within 0.05 eV. The rest moved by a median of 24%, and three several-fold, mostly as the defect began in another form. At the full cutoff and with opposite finite differences, 12 hops' r²SCAN prefactors moved by 0.08 of a decade (root mean square; 20%), but the harmonic approximation itself wasn't tested. Converged again in cells eight times as large, in r²SCAN at the lower cutoff, 61 barriers moved by 0.10 eV (root mean square; 12% of their mean), and most where the defect rearranges the film widely. Nine more had saddles whose filled level lay over r²SCAN's conduction edge or within 0.3 eV of it, and at least four of those ionised. Even with their electrons kept at the defect, the nine fell by 25% on average (17% in HSE06 at those structures), and two by over 75%. ", "lab_check": "Nothing that this method gives for defects in this film has been checked against measurements. Against six measured amorphous oxides with Sn or Mg, HSE06's gaps were on average 31% too narrow, and HISS's and DD-PBE0's 12 and 15% off (root mean squares). What follows is of the same method in oxides of In, Ga and Zn alone. We found no measured barrier or rate that is known to be this defect's, so these values are unchecked. Models of films' anneals and transistors' drift that were built on like calculations have missed their tests against measurements.", "cell": {"atoms": "In50 Ge10 O95", "side_Å": 12.81, "film's_density_g/cm³": 6.45}, "site": "cell 3, site 89 (In3), an O that was chosen at random, apart from its cell's others", "charges": [{"charge": "+2", "start": {"vacant_O_site_in_the_perfect_film,_which_isn't_the_chosen_one": {"its_metals_(and_how_many_O_each_has)": "In at 2.17 Å (6 O), In at 2.19 Å (6 O), In at 2.35 Å (5 O), In at 2.40 Å (5 O)", "Bader_charge_e": -1.3, "electron's_potential_energy_over_the_mean_at_O_eV": 0.27}}, "search": "22 relaxations at neighbouring places, 32 NEBs and 40 saddles", "hops": [{"hop": "the vacancy moves", "saddles_on_the_way": 1, "film's_change": {"furthest_move": "O by 2.15 Å", "move_over_0.5_Å": "1 O", "bonds_broken": "1 In–O", "bonds_made": "1 In–O"}, "saddle": {"its_unstable_mode_moves_most": "O", "moving_O's_metals": "In at 1.98 Å (5 O), In at 1.98 Å (5 O)", "atoms_within_3.5_Å_of_the_moving_O_xyz": "O 0.00 0.00 0.00; In 0.41 0.90 1.71; In 0.33 -1.72 -0.93; O -1.66 1.74 0.90; In 1.05 1.52 -2.18; O 1.40 -0.61 -2.42; O -1.01 1.37 -2.44; In -3.12 0.26 0.44; O 2.18 -2.32 -0.27; O 2.28 -0.38 2.57; O 1.84 2.42 1.66", "imaginary_wavenumber_cm⁻¹": 155}, "end": {"metals_about_the_emptied_site": "In3"}, "end_over_the_start_eV": {"r²SCAN": -0.71, "HSE06": -0.54, "DD-PBE0": -0.52, "HISS": -0.31, "HSE06, relaxed": -0.54}, "barrier_eV": {"r²SCAN": 0.29, "HSE06": 0.32, "DD-PBE0": 0.33, "HISS": 0.39, "HSE06, relaxed": 0.3}, "barrier's_range_across_methods": {"eV": 0.1, "percent_of_their_mean": 31}, "zero-point_change_eV": -0.02, "rates": {"100 °C": {"prefactor_THz": 5.3, "log10_of_the_rate_per_second": {"r²SCAN": 8.8, "HSE06": 8.4, "DD-PBE0": 8.3, "HISS": 7.5, "HSE06, relaxed": 8.7}, "range_in_decades": 1.3}, "250 °C": {"prefactor_THz": 4.9, "log10_of_the_rate_per_second": {"r²SCAN": 9.9, "HSE06": 9.6, "DD-PBE0": 9.6, "HISS": 9.0, "HSE06, relaxed": 9.8}, "range_in_decades": 1.0}, "400 °C": {"prefactor_THz": 4.8, "log10_of_the_rate_per_second": {"r²SCAN": 10.5, "HSE06": 10.3, "DD-PBE0": 10.2, "HISS": 9.8, "HSE06, relaxed": 10.5}, "range_in_decades": 0.7}}}, {"hop": "the vacancy moves", "saddles_on_the_way": 1, "film's_change": {"furthest_move": "O by 2.04 Å", "move_over_0.5_Å": "1 O and 2 In", "bonds_broken": "2 In–O", "bonds_made": "1 In–O"}, "saddle": {"its_unstable_mode_moves_most": "O", "moving_O's_metals": "In at 2.00 Å (4 O), In at 2.05 Å (6 O)", "atoms_within_3.5_Å_of_the_moving_O_xyz": "O 0.00 0.00 0.00; In 0.26 1.49 1.32; In 0.87 -1.82 -0.38; O -1.40 2.47 0.41; O -0.72 -2.27 -1.73; O -2.58 0.87 -1.25; In -2.45 -1.22 -1.55; O 1.72 -1.28 -2.32; In -1.17 2.32 -1.79; O 1.58 -2.36 1.59", "imaginary_wavenumber_cm⁻¹": 75}, "end": {"metals_about_the_emptied_site": "In3"}, "end_over_the_start_eV": {"r²SCAN": 0.12, "HSE06": 0.2, "DD-PBE0": 0.21, "HISS": 0.31, "HSE06, relaxed": 0.19}, "barrier_eV": {"r²SCAN": 0.31, "HSE06": 0.34, "DD-PBE0": 0.34, "HISS": 0.41, "HSE06, relaxed": 0.35}, "barrier's_range_across_methods": {"eV": 0.1, "percent_of_their_mean": 29}, "zero-point_change_eV": -0.01, "rates": {"100 °C": {"prefactor_THz": 2.0, "log10_of_the_rate_per_second": {"r²SCAN": 8.1, "HSE06": 7.7, "DD-PBE0": 7.7, "HISS": 6.8, "HSE06, relaxed": 7.6}, "range_in_decades": 1.3}, "250 °C": {"prefactor_THz": 1.9, "log10_of_the_rate_per_second": {"r²SCAN": 9.3, "HSE06": 9.0, "DD-PBE0": 9.0, "HISS": 8.3, "HSE06, relaxed": 8.9}, "range_in_decades": 1.0}, "400 °C": {"prefactor_THz": 1.9, "log10_of_the_rate_per_second": {"r²SCAN": 9.9, "HSE06": 9.8, "DD-PBE0": 9.7, "HISS": 9.2, "HSE06, relaxed": 9.7}, "range_in_decades": 0.7}}}, {"hop": "the vacancy moves", "saddles_on_the_way": 1, "film's_change": {"furthest_move": "O by 2.78 Å", "move_over_0.5_Å": "3 O", "bonds_broken": "4 In–O", "bonds_made": "2 In–O"}, "saddle": {"its_unstable_mode_moves_most": "O", "moving_O's_metals": "In at 2.11 Å (5 O), In at 2.30 Å (6 O), In at 2.32 Å (6 O)", "atoms_within_3.5_Å_of_the_moving_O_xyz": "O 0.00 0.00 0.00; In 1.46 0.93 -1.20; In -0.73 -1.44 -1.64; In -0.14 -1.56 1.71; O -1.50 -2.16 0.24; O 0.31 0.06 -2.79; In -1.86 2.29 0.06; O 2.33 -1.10 1.83; O -1.37 -0.31 2.83; O 3.19 -0.04 -0.59; O -2.76 -0.90 -1.80", "imaginary_wavenumber_cm⁻¹": 86}, "end": {"metals_about_the_emptied_site": "In4"}, "end_over_the_start_eV": {"r²SCAN": -0.15, "HSE06": 0.05, "DD-PBE0": 0.07, "HISS": 0.36, "HSE06, relaxed": 0.04}, "barrier_eV": {"r²SCAN": 0.61, "HSE06": 0.84, "DD-PBE0": 0.87, "HISS": 1.17, "HSE06, relaxed": 0.88}, "barrier's_range_across_methods": {"eV": 0.56, "percent_of_their_mean": 64}, "zero-point_change_eV": -0.08, "rates": {"100 °C": {"prefactor_THz": 98.0, "log10_of_the_rate_per_second": {"r²SCAN": 5.8, "HSE06": 2.6, "DD-PBE0": 2.3, "HISS": -1.8, "HSE06, relaxed": 2.0}, "range_in_decades": 7.6}, "250 °C": {"prefactor_THz": 71.0, "log10_of_the_rate_per_second": {"r²SCAN": 8.0, "HSE06": 5.7, "DD-PBE0": 5.5, "HISS": 2.6, "HSE06, relaxed": 5.3}, "range_in_decades": 5.4}, "400 °C": {"prefactor_THz": 61.0, "log10_of_the_rate_per_second": {"r²SCAN": 9.2, "HSE06": 7.5, "DD-PBE0": 7.3, "HISS": 5.0, "HSE06, relaxed": 7.2}, "range_in_decades": 4.2}}}]}, {"charge": "0", "start": {"vacant_O_site_in_the_perfect_film": {"its_metals_(and_how_many_O_each_has)": "In at 2.09 Å (5 O), In at 2.10 Å (5 O), In at 2.21 Å (6 O)", "Bader_charge_e": -1.28, "electron's_potential_energy_over_the_mean_at_O_eV": 0.2}, "trapped_electrons": {"of_the_highest_filled_level": "In with 3 O has 19% (and gains 0.61 e), In with 5 O has 16% (and gains 0.52 e)", "closest_of_those_metals": "In–In at 2.84 Å, against 3.55 in the perfect film"}}, "search": "14 relaxations at neighbouring places, 14 NEBs and 17 saddles", "ionising": "It can give electrons to the conduction band. In r²SCAN the lowest such way found has its top 0.62 eV over the start. That is only an upper bound, and has no rate, since the band lies well over its true edge at this k-point. That way is lower than any hop that was found at this charge, so in r²SCAN it would probably ionise first.", "hops": [{"hop": "the vacancy moves", "saddles_on_the_way": 1, "film's_change": {"furthest_move": "O by 2.95 Å", "move_over_0.5_Å": "2 O and 4 In", "bonds_broken": "5 In–O", "bonds_made": "6 In–O"}, "saddle": {"its_unstable_mode_moves_most": "O", "moving_O's_metals": "In at 2.06 Å (5 O), In at 2.11 Å (5 O), In at 2.23 Å (6 O)", "atoms_within_3.5_Å_of_the_moving_O_xyz": "O 0.00 0.00 0.00; In 2.02 -0.12 -0.41; In -1.48 -0.31 -1.48; In -1.30 -0.55 1.73; O -2.22 -1.61 0.07; O -1.61 1.85 -1.42; In 1.34 2.38 1.15; O -2.51 1.12 1.16; O 1.96 1.96 -1.46; O 1.07 -2.99 -0.12; O 2.54 -1.35 1.46; O -0.32 3.30 0.23; Ge -1.97 2.65 0.43; O -0.32 -2.20 2.53", "imaginary_wavenumber_cm⁻¹": 69}, "end": {"trapped_electrons": {"of_the_highest_filled_level": "In with 4 O has 22% (and gains 0.72 e), In with 4 O has 10% (and gains 0.29 e)", "closest_of_those_metals": "In–In at 2.99 Å, against 3.57 in the perfect film"}, "metals_about_the_emptied_site": "In4"}, "end_over_the_start_eV": {"r²SCAN": 0.06, "HSE06": 0.19, "DD-PBE0": 0.22, "HISS": 0.45, "HSE06, relaxed": 0.16}, "barrier_eV": {"r²SCAN": 1.27, "HSE06": 1.54, "DD-PBE0": 1.63, "HISS": 2.11, "HSE06, relaxed": 1.6}, "barrier's_range_across_methods": {"eV": 0.84, "percent_of_their_mean": 51}, "zero-point_change_eV": -0.1, "rates": {"100 °C": {"prefactor_THz": 1300.0, "log10_of_the_rate_per_second": {"DD-PBE0": -6.9, "HISS": -13.3}, "range_in_decades": 6.4}, "250 °C": {"prefactor_THz": 890.0, "log10_of_the_rate_per_second": {"DD-PBE0": -0.8, "HISS": -5.3}, "range_in_decades": 4.6}, "400 °C": {"prefactor_THz": 760.0, "log10_of_the_rate_per_second": {"DD-PBE0": 2.7, "HISS": -0.9}, "range_in_decades": 3.6}}, "notes": ["At the saddle, in r²SCAN, HSE06 and relaxed HSE06, the highest filled level lies over the conduction edge or within 0.3 eV of it, so in a larger cell the band may take its electrons."]}], "notes": ["The search went on past any minimum in which its electrons stayed on the same two metals, or in the same lone pair of a Sn, Sb or Ge, and counted that as its own site."]}], "note_on_the_runs": "A run of rough relaxations has up to four, with the time of all and the steps of the longest.", "run_times": ["rough r²SCAN relaxations of a search, in our DFT code, 12 runs (154 atoms): 90 to 1,623 s each on 4 vCPUs (AMD EPYC, Intel Xeon).", "rough r²SCAN bands, with their saddles and descents, in our DFT code, 46 runs (154 atoms): 259 to 6,920 s each on 4 vCPUs (AMD EPYC, Intel Xeon).", "r²SCAN saddle search and single point, in our DFT code, 5 runs (154 atoms): 257 to 574 s each on 8 vCPUs (AMD EPYC, Intel Xeon).", "single points in HSE06, DD-PBE0, HISS, with the search for lower states, in our DFT code, 8 runs (154 atoms): 35 to 98 s each on one H100.", "HSE06 saddle search and single point, in our DFT code, 4 runs (154 atoms): 31 to 106 s each on one H100.", "r²SCAN relaxation and single point, in our DFT code, 4 runs (154 atoms): 213 to 605 s each on 8 vCPUs (AMD EPYC, Intel Xeon).", "HSE06 relaxation and single point, in our DFT code, 4 runs (154 atoms): 21 to 40 s each on one H100.", "the whole cell's rough r²SCAN force constants, by finite differences, in our DFT code, 6 runs (154 atoms): 159 to 181 s each on one H100."]}